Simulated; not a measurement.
{"material": "P6₄22 TaSi₂(10-10) on Pnma LaInO₃(100)", "family": "metals on semiconductors and insulators", "design": {"substrate": "LaInO3", "film": "TaSi2", "fit": 1}, "method": "One abrupt interface between two stoichiometric slabs in vacuum, at 0 K, with the film strained to the substrate. Indices are on the axes of each space group's standard setting. Each crystal was relaxed beforehand in r²SCAN+rVV10 in VASP. The learned potential PET-MAD ranked its faces and endings, and with D3 chose the arrangement, and but for magnetic metals and some other magnets set the film's thinning and inner displacements and each slab's far face, which DFT holds as they are. r²SCAN+rVV10 in our DFT code (PAW, 480 eV, dipole correction) relaxed up to 6 Å on each side of the interface, and the same atoms of each slab alone, for up to three pairs of endings. The values are those of the pair with the highest work of separation less the cost of its two cuts, which is the potential's less what the bare slabs gain in DFT. Band edges are those of the unstrained bulk crystals in HSE06, plus any spin–orbit shift from r²SCAN in VASP, lined up by the atoms' potentials in each slab's middle, and followed to the interface along any field there.", "check_against_measurements": {"summary": "The barriers were compared with published measurements on 249 pairs, whatever face was measured and with a pair's two barriers related by its measured gap, and were 0.45 eV off for electrons and 0.53 for holes (root mean square), with the largest misses on wide gaps. Their differences between two substrates under one metal beat predicting none, though for electrons only narrowly without the gaps of over 5 eV, but those between two metals on one substrate didn't: they were 0.44 eV off against 0.38, though 70% of those measured at 0.2 eV or more had the right sign. The works were compared with those of 62 pairs, mostly from liquid drops on ceramics or glass and then raised by 28% (the median by which the solid metals' calculated surface energies exceed their liquids' measured surface tensions), and were 0.76 J/m² too high on average, most of all on nitrides, SiC and diamond, and their differences were worse than predicting none (1.04 against 0.54 J/m²). The dipole is unchecked. Where two metals' barriers were calculated to differ by 0.65 eV or more, the measured difference was typically a third of that, so a ranking of metals is the calculation's, and may not hold in real contacts. The 25 electron barriers that were calculated at 0.6 eV or less, with 1.5 eV or more for holes, were 0.5 eV too low on average. About a fifth of the library was added after this comparison: most of its magnets, ordered alloys and semimetals, every crystal of over 24 atoms, and those with Pr, Nd or a noble gas. Eleven electron barriers with those metals, seven of them Cr's, were then 0.77 eV off, or 0.43 without Cr on BN, which was 2.2 eV too low. Three more were stopped unfinished.", "properties": {"electron barrier": {"bar": "missed, with an error in a change of substrate of 0.63 eV, against a bar of 0.40 and 1.31 for predicting no change", "least_change_taken_as_resolved": "0.65 eV"}, "hole barrier": {"bar": "missed, with an error in a change of substrate of 0.80 eV, against a bar of 0.40 and 1.71 for predicting no change", "least_change_taken_as_resolved": "0.8 eV"}}, "failed": {"a barrier's change between two metals on one substrate": "an error of 0.44 eV, against a bar of 0.40 and 0.38 for predicting no change", "work of separation": "an error in a change of 1.04 J/m², against a bar of 0.45 and 0.54 for predicting no change"}}, "known_limit": "Against measurements of liquid metals on crystals with a gap, this method's works of separation did worse than predicting no change. They are those of ideal, clean faces, and can be many times the measured ones, above all on diamond, SiC and nitrides.", "warnings": ["Nothing tests how far the two crystals would react in time, or whether this interface could be grown. Other faces, endings or oxygen contents can give very different values."], "caution": "Some of these results are doubtful; see the notes after them.", "substrate": {"formula": "LaInO3", "space_group": "Pnma", "lattice_lengths_A": [5.941, 8.227, 5.723], "face": "(100)", "cells_in_the_ending": 1, "outer_planes_before_relaxing": "O₂, LaO at 0.9 Å, In₂O at 1.3 Å, La at 1.5 Å", "on_the_relaxed_bare_face": "each element's outermost atom lies at a depth of 0.0 Å for O, 0.7 Å for La and 0.9 Å for In", "hse06_gap_eV": 4.35, "r2scan_rvv10_gap_without_spin_orbit_coupling_eV": 3.51, "spin_orbit_coupling_included": true, "bare_ionisation_energy_eV": 6.87, "bare_electron_affinity_eV": 2.52}, "film": {"formula": "TaSi2", "space_group": "P6_422", "lattice_lengths_A": [4.767, 4.767, 6.553], "face": "(10-10)", "cells_in_the_ending": 1, "outer_planes_before_relaxing": "Ta, Si₂ at 0.7 Å, Si at 1.3 Å, Ta₂ at 2.1 Å", "on_the_relaxed_bare_face": "each element's outermost atom lies at a depth of 0.0 Å for Ta and 0.4 Å for Si", "note": "The lattice lengths are the unstrained crystal's, and the bare levels the strained film's.", "bare_work_function_eV": 3.75}, "fit": "3 cells of TaSi₂(10-10) on 2 of LaInO₃(100), with [1-21-3] along [010], in 94.2 Å² and 221 atoms; the film is strained by +2.1% and −1.6% in the plane and +0.0% along its normal", "values": {"electron_barrier_eV": 0.86, "hole_barrier_eV": 3.49, "work_of_separation_J_per_m2": 2.32, "shortest_distance_across_A": 1.68, "interface_dipole_eV": 0.37}, "standard_errors": {}, "definitions": {"electron_barrier_eV": "The substrate's conduction edge less the Fermi level.", "hole_barrier_eV": "The Fermi level less the substrate's valence edge.", "work_of_separation_J_per_m2": "The energy to part the interface into two relaxed slabs, with the film still strained.", "shortest_distance_across_A": "The shortest distance between an atom of the substrate and one of the film.", "interface_dipole_eV": "How far joining raises the film's levels against the substrate's, from where a common vacuum level puts them."}, "search": ["the learned potential PET-MAD, with D3's dispersion, relaxed 32 placings of 2 pairs of endings, and has a work of separation of 2.45 J/m² for this one", "LaInO₃ ends, before relaxing and in one cell of its face, in O₂, LaO at 0.9 Å, In₂O at 1.3 Å, La at 1.5 Å", "TaSi₂ ends, before relaxing and in one cell of its face, in Ta, Si₂ at 0.7 Å, Si at 1.3 Å, Ta₂ at 2.1 Å", "TaSi₂ is chiral, and the search may have laid it in either hand"], "other_endings": ["in the same DFT with TaSi₂ ending in Si₂, Si at 0.7 Å, Ta₂ at 1.4 Å, Si at 2.2 Å, which ranks 0.47 J/m² behind: electron barrier 0.99 eV, hole barrier 3.36 eV, dipole +0.96 eV and work of separation 1.81 J/m², with a bare work function of 4.48 eV for TaSi₂ and Si–O nearest across (its joined cell's furthest atom, of O, moved 0.94 Å)"], "bonding": "shortest distance across 1.68 Å (Si–O, the film's atom first); contacts within 1.17 times their covalent radii and 0.7 Å of both atoms' shortest: Si–O 2.1 per nm² at 1.68–1.72 Å, Ta–O 3.2 per nm² at 1.90–1.96 Å, Si–In 2.1 per nm² at 2.82–2.87 Å, Si–La 2.1 per nm² at 3.30–3.66 Å", "structure": {"cell_A": [[0.0, 8.227, 0.0], [-11.447, 0.0, 0.0], [0.0, 0.0, 46.08]], "symbols": "O O La O In In O La O O O O La O In In O La O O O O La O In In O La O O O O La O In In O La O O O O La O In In O La O O O O La O In In O La O O O O La O In In O La O O O O La O In In O La O O O O La O In In O La O O O O La O In In O La O O O O La O In In O La O O O O La O In In O La O O O O La O In In O La O O O O La O In In O La O O Si Si Si Ta Ta Si Si Si Ta Si Si Si Ta Ta Si Si Si Ta Si Si Si Ta Ta Si Si Si Ta Si Si Si Ta Ta Si Si Si Ta Si Si Si Ta Ta Si Si Si Ta Si Si Si Ta Ta Si Si Si Ta Si Si Si Ta Ta Si Si Si Ta Si Si Si Ta Ta Si Si Si Ta Si Si Si Ta Ta Si Si Si Ta", "substrate_atoms": 140, "positions_from_the_learned_potential_A": [[-1.95, 3.97, 6.84], [-1.94, 0.14, 6.84], [-2.71, 6.17, 7.5], [-5.07, 2.06, 7.43], [-5.81, 0.11, 7.78], [-5.81, 4.0, 7.78], [-0.41, 6.17, 7.87], [-2.79, 2.06, 7.9], [-4.03, 4.6, 8.84], [-4.03, 7.74, 8.84], [-1.07, 3.68, 9.63], [-1.06, 0.43, 9.63], [-5.6, 6.17, 10.32], [-3.51, 2.06, 10.36], [-2.88, 0.02, 10.66], [-2.88, 4.09, 10.66], [-2.26, 6.17, 10.83], [-0.09, 2.06, 11.04], [-4.6, 4.61, 11.86], [-4.6, 7.73, 11.86], [-1.74, 3.62, 12.47], [-1.74, 0.5, 12.47], [-2.95, 6.17, 13.34], [-5.07, 2.06, 13.38], [-5.72, 0.0, 13.65], [-5.72, 4.11, 13.65], [-0.65, 6.17, 13.92], [-2.77, 2.06, 13.97], [-3.98, 4.61, 14.83], [-3.98, 7.73, 14.83], [-1.12, 3.62, 15.44], [-1.12, 0.5, 15.44], [-5.63, 6.17, 16.31], [-3.52, 2.06, 16.35], [-2.86, 0.0, 16.62], [-2.86, 4.11, 16.62], [-2.21, 6.17, 16.89], [-0.09, 2.06, 16.94], [-4.6, 4.61, 17.8], [-4.6, 7.73, 17.8], [-1.74, 3.62, 18.42], [-1.74, 0.5, 18.42], [-2.95, 6.17, 19.28], [-5.07, 2.06, 19.32], [-5.72, 0.0, 19.59], [-5.72, 4.11, 19.59], [-0.65, 6.17, 19.86], [-2.77, 2.06, 19.91], [-3.98, 4.61, 20.77], [-3.98, 7.73, 20.77], [-1.14, 3.54, 21.32], [-1.14, 0.51, 21.36], [-5.59, 6.12, 22.25], [-3.49, 2.03, 22.52], [-2.87, 8.19, 22.49], [-2.83, 4.1, 22.51], [-2.25, 6.15, 22.71], [-0.05, 2.02, 22.88], [-4.49, 4.62, 23.81], [-4.55, 7.69, 23.84], [-1.56, 3.54, 24.17], [-1.7, 0.32, 24.26], [-2.86, 6.13, 25.09], [-5.17, 2.09, 25.23], [-5.71, 0.12, 25.53], [-5.66, 4.15, 25.8], [-0.48, 6.11, 25.17], [-2.9, 1.96, 25.33], [-2.94, 4.16, 26.39], [-3.87, 7.76, 26.66], [-7.67, 3.97, 6.84], [-7.67, 0.14, 6.84], [-8.44, 6.17, 7.5], [-10.79, 2.06, 7.43], [-0.09, 0.11, 7.78], [-0.09, 4.0, 7.78], [-6.13, 6.17, 7.87], [-8.52, 2.06, 7.9], [-9.75, 4.6, 8.84], [-9.75, 7.74, 8.84], [-6.79, 3.68, 9.63], [-6.79, 0.43, 9.63], [-11.32, 6.17, 10.32], [-9.23, 2.06, 10.36], [-8.61, 0.02, 10.66], [-8.61, 4.09, 10.66], [-7.98, 6.17, 10.83], [-5.81, 2.06, 11.04], [-10.33, 4.61, 11.86], [-10.33, 7.73, 11.86], [-7.46, 3.62, 12.47], [-7.46, 0.5, 12.47], [-8.67, 6.17, 13.34], [-10.79, 2.06, 13.38], [0.0, 0.0, 13.65], [0.0, 4.11, 13.65], [-6.38, 6.17, 13.92], [-8.5, 2.06, 13.97], [-9.71, 4.61, 14.83], [-9.71, 7.73, 14.83], [-6.84, 3.62, 15.44], [-6.84, 0.5, 15.44], [-11.36, 6.17, 16.31], [-9.24, 2.06, 16.35], [-8.59, 0.0, 16.62], [-8.59, 4.11, 16.62], [-7.93, 6.17, 16.89], [-5.81, 2.06, 16.94], [-10.33, 4.61, 17.8], [-10.33, 7.73, 17.8], [-7.46, 3.62, 18.42], [-7.46, 0.5, 18.42], [-8.67, 6.17, 19.28], [-10.79, 2.06, 19.32], [0.0, 0.0, 19.59], [0.0, 4.11, 19.59], [-6.38, 6.17, 19.86], [-8.5, 2.06, 19.91], [-9.71, 4.61, 20.77], [-9.71, 7.73, 20.77], [-6.83, 3.7, 21.36], [-6.84, 0.54, 21.35], [-11.38, 6.16, 22.39], [-9.13, 2.1, 22.42], [-8.56, 0.01, 22.52], [-8.55, 4.19, 22.52], [-7.9, 6.22, 22.85], [-5.87, 2.15, 22.86], [-10.15, 4.45, 23.91], [-10.32, 7.83, 23.7], [-7.27, 3.76, 24.25], [-7.37, 0.63, 24.26], [-8.81, 6.21, 25.13], [-11.01, 2.03, 25.31], [-0.13, 8.14, 25.68], [-0.12, 4.11, 25.77], [-6.8, 6.8, 26.27], [-8.68, 2.27, 25.41], [-8.8, 4.44, 26.73], [-9.42, 8.17, 26.32], [-0.11, 4.2, 39.24], [-8.41, 5.19, 39.24], [-9.99, 0.58, 38.77], [-9.62, 3.06, 38.09], [-10.36, 6.33, 38.09], [-8.08, 7.43, 37.44], [-8.47, 4.95, 36.67], [-0.05, 4.43, 36.67], [-6.17, 6.06, 36.03], [-9.71, 3.1, 35.39], [-10.26, 6.29, 35.39], [-8.08, 7.44, 34.77], [-0.12, 4.47, 34.02], [-8.4, 4.92, 34.02], [-6.17, 6.06, 33.27], [-10.36, 6.33, 32.61], [-9.61, 3.06, 32.62], [-8.08, 7.42, 31.99], [-0.13, 4.49, 31.32], [-8.38, 4.88, 31.3], [-9.99, 0.57, 30.78], [-9.66, 3.04, 29.95], [-10.33, 6.33, 29.9], [-8.04, 7.4, 29.29], [-8.45, 4.69, 28.36], [-0.05, 4.42, 28.55], [-6.25, 6.06, 27.98], [-3.93, 6.94, 39.24], [-0.78, 7.93, 39.24], [-2.35, 3.32, 38.77], [-1.98, 5.8, 38.09], [-2.73, 0.84, 38.09], [-0.45, 1.95, 37.44], [-0.84, 7.7, 36.67], [-3.87, 7.17, 36.67], [-9.99, 0.58, 36.03], [-2.08, 5.84, 35.39], [-2.63, 0.8, 35.39], [-0.45, 1.95, 34.77], [-3.94, 7.21, 34.02], [-0.77, 7.66, 34.02], [-9.99, 0.58, 33.29], [-2.73, 0.84, 32.62], [-1.98, 5.8, 32.61], [-0.45, 1.96, 32.0], [-3.96, 7.23, 31.29], [-0.75, 7.65, 31.32], [-2.36, 3.34, 30.76], [-2.01, 5.83, 29.88], [-2.66, 0.82, 29.95], [-0.45, 1.95, 29.06], [-0.8, 7.73, 28.49], [-4.01, 7.4, 28.35], [-9.91, 0.44, 28.1], [-7.75, 1.46, 39.24], [-4.6, 2.44, 39.24], [-6.17, 6.06, 38.77], [-5.8, 0.31, 38.09], [-6.54, 3.58, 38.09], [-4.26, 4.69, 37.44], [-4.66, 2.21, 36.67], [-7.68, 1.69, 36.67], [-2.36, 3.32, 36.03], [-5.89, 0.36, 35.39], [-6.45, 3.55, 35.39], [-4.26, 4.7, 34.77], [-7.75, 1.73, 34.02], [-4.59, 2.18, 34.02], [-2.36, 3.33, 33.29], [-6.53, 3.59, 32.62], [-5.8, 0.32, 32.61], [-4.26, 4.71, 31.98], [-7.79, 1.72, 31.32], [-4.54, 2.17, 31.32], [-6.18, 6.06, 30.71], [-5.82, 0.36, 29.92], [-6.51, 3.53, 29.93], [-4.33, 4.74, 29.22], [-4.48, 2.19, 28.61], [-7.76, 1.72, 28.53], [-2.39, 3.53, 28.09]], "relaxed_positions_A": [[-1.95, 3.97, 6.84], [-1.94, 0.14, 6.84], [-2.71, 6.17, 7.5], [-5.07, 2.06, 7.43], [-5.81, 0.11, 7.78], [-5.81, 4.0, 7.78], [-0.41, 6.17, 7.87], [-2.79, 2.06, 7.9], [-4.03, 4.6, 8.84], [-4.03, 7.74, 8.84], [-1.07, 3.68, 9.63], [-1.06, 0.43, 9.63], [-5.6, 6.17, 10.32], [-3.51, 2.06, 10.36], [-2.88, 0.02, 10.66], [-2.88, 4.09, 10.66], [-2.26, 6.17, 10.83], [-0.09, 2.06, 11.04], [-4.6, 4.61, 11.86], [-4.6, 7.73, 11.86], [-1.74, 3.62, 12.47], [-1.74, 0.5, 12.47], [-2.95, 6.17, 13.34], [-5.07, 2.06, 13.38], [-5.72, 0.0, 13.65], [-5.72, 4.11, 13.65], [-0.65, 6.17, 13.92], [-2.77, 2.06, 13.97], [-3.98, 4.61, 14.83], [-3.98, 7.73, 14.83], [-1.12, 3.62, 15.44], [-1.12, 0.5, 15.44], [-5.63, 6.17, 16.31], [-3.52, 2.06, 16.35], [-2.86, 0.0, 16.62], [-2.86, 4.11, 16.62], [-2.21, 6.17, 16.89], [-0.09, 2.06, 16.94], [-4.6, 4.61, 17.8], [-4.6, 7.73, 17.8], [-1.74, 3.62, 18.42], [-1.74, 0.5, 18.42], [-2.95, 6.17, 19.28], [-5.07, 2.06, 19.32], [-5.72, 0.0, 19.59], [-5.72, 4.11, 19.59], [-0.65, 6.17, 19.86], [-2.77, 2.06, 19.91], [-3.98, 4.61, 20.77], [-3.98, 7.73, 20.77], [-1.15, 3.55, 21.32], [-1.16, 0.51, 21.35], [-5.58, 6.11, 22.27], [-3.51, 2.03, 22.48], [-2.87, 8.19, 22.5], [-2.83, 4.1, 22.5], [-2.27, 6.16, 22.71], [-0.03, 2.02, 22.87], [-4.49, 4.58, 23.84], [-4.57, 7.67, 23.84], [-1.56, 3.58, 24.14], [-1.72, 0.34, 24.28], [-2.85, 6.13, 25.11], [-5.2, 2.05, 25.27], [-5.72, 0.07, 25.53], [-5.7, 4.12, 25.82], [-0.47, 6.14, 25.18], [-2.92, 2.03, 25.29], [-2.85, 4.17, 26.42], [-3.97, 7.57, 26.77], [-7.67, 3.97, 6.84], [-7.67, 0.14, 6.84], [-8.44, 6.17, 7.5], [-10.79, 2.06, 7.43], [-0.09, 0.11, 7.78], [-0.09, 4.0, 7.78], [-6.13, 6.17, 7.87], [-8.52, 2.06, 7.9], [-9.75, 4.6, 8.84], [-9.75, 7.74, 8.84], [-6.79, 3.68, 9.63], [-6.79, 0.43, 9.63], [-11.32, 6.17, 10.32], [-9.23, 2.06, 10.36], [-8.61, 0.02, 10.66], [-8.61, 4.09, 10.66], [-7.98, 6.17, 10.83], [-5.81, 2.06, 11.04], [-10.33, 4.61, 11.86], [-10.33, 7.73, 11.86], [-7.46, 3.62, 12.47], [-7.46, 0.5, 12.47], [-8.67, 6.17, 13.34], [-10.79, 2.06, 13.38], [0.0, 0.0, 13.65], [0.0, 4.11, 13.65], [-6.38, 6.17, 13.92], [-8.5, 2.06, 13.97], [-9.71, 4.61, 14.83], [-9.71, 7.73, 14.83], [-6.84, 3.62, 15.44], [-6.84, 0.5, 15.44], [-11.36, 6.17, 16.31], [-9.24, 2.06, 16.35], [-8.59, 0.0, 16.62], [-8.59, 4.11, 16.62], [-7.93, 6.17, 16.89], [-5.81, 2.06, 16.94], [-10.33, 4.61, 17.8], [-10.33, 7.73, 17.8], [-7.46, 3.62, 18.42], [-7.46, 0.5, 18.42], [-8.67, 6.17, 19.28], [-10.79, 2.06, 19.32], [0.0, 0.0, 19.59], [0.0, 4.11, 19.59], [-6.38, 6.17, 19.86], [-8.5, 2.06, 19.91], [-9.71, 4.61, 20.77], [-9.71, 7.73, 20.77], [-6.83, 3.7, 21.36], [-6.85, 0.54, 21.34], [-11.39, 6.15, 22.42], [-9.12, 2.1, 22.39], [-8.55, -0.0, 22.52], [-8.55, 4.19, 22.53], [-7.87, 6.22, 22.89], [-5.88, 2.13, 22.86], [-10.16, 4.49, 23.9], [-10.31, 7.82, 23.67], [-7.27, 3.71, 24.24], [-7.38, 0.6, 24.27], [-8.86, 6.25, 25.16], [-11.02, 2.05, 25.27], [-0.2, 8.18, 25.77], [-0.13, 4.11, 25.81], [-6.83, 6.79, 26.31], [-8.69, 2.24, 25.42], [-8.82, 4.43, 26.74], [-9.5, 8.2, 26.35], [-0.1, 4.25, 39.36], [-8.4, 5.23, 39.36], [-9.98, 0.62, 38.89], [-9.6, 3.1, 38.21], [-10.35, 6.37, 38.21], [-8.07, 7.48, 37.56], [-8.46, 5.0, 36.79], [-0.04, 4.47, 36.79], [-6.16, 6.11, 36.15], [-9.7, 3.14, 35.51], [-10.25, 6.33, 35.51], [-8.07, 7.48, 34.89], [-0.11, 4.51, 34.14], [-8.39, 4.96, 34.14], [-6.16, 6.11, 33.38], [-10.35, 6.36, 32.7], [-9.61, 3.12, 32.72], [-8.07, 7.46, 32.07], [-0.15, 4.52, 31.39], [-8.35, 4.93, 31.38], [-9.98, 0.62, 30.85], [-9.68, 3.1, 30.05], [-10.31, 6.37, 30.0], [-8.02, 7.45, 29.32], [-8.41, 4.63, 28.36], [-0.07, 4.51, 28.59], [-6.24, 6.07, 28.03], [-3.92, 6.99, 39.36], [-0.77, 7.97, 39.36], [-2.34, 3.36, 38.89], [-1.97, 5.84, 38.21], [-2.72, 0.89, 38.21], [-0.44, 2.0, 37.56], [-0.83, 7.74, 36.79], [-3.86, 7.22, 36.79], [-9.98, 0.62, 36.15], [-2.07, 5.89, 35.51], [-2.62, 0.85, 35.51], [-0.43, 2.0, 34.89], [-3.93, 7.26, 34.14], [-0.76, 7.71, 34.14], [-9.98, 0.62, 33.38], [-2.71, 0.87, 32.72], [-1.97, 5.86, 32.69], [-0.44, 1.99, 32.07], [-3.97, 7.29, 31.39], [-0.71, 7.7, 31.4], [-2.35, 3.37, 30.84], [-2.0, 5.88, 29.99], [-2.63, 0.86, 30.06], [-0.44, 1.99, 29.09], [-0.76, 7.71, 28.55], [-4.01, 7.41, 28.48], [-9.91, 0.5, 28.16], [-7.73, 1.5, 39.36], [-4.58, 2.49, 39.36], [-6.16, 6.1, 38.89], [-5.79, 0.36, 38.21], [-6.53, 3.63, 38.21], [-4.25, 4.74, 37.56], [-4.65, 2.26, 36.79], [-7.67, 1.73, 36.79], [-2.35, 3.37, 36.15], [-5.88, 0.4, 35.51], [-6.44, 3.59, 35.51], [-4.25, 4.74, 34.89], [-7.74, 1.77, 34.14], [-4.58, 2.22, 34.14], [-2.34, 3.38, 33.38], [-6.53, 3.62, 32.69], [-5.79, 0.38, 32.7], [-4.25, 4.76, 32.06], [-7.8, 1.77, 31.4], [-4.52, 2.22, 31.39], [-6.17, 6.1, 30.79], [-5.81, 0.43, 29.99], [-6.5, 3.56, 29.99], [-4.3, 4.81, 29.25], [-4.41, 2.17, 28.63], [-7.82, 1.82, 28.56], [-2.36, 3.55, 28.15]], "largest_force_eV_per_A": 0.028}, "notes_on_the_results": {"warnings": ["The joined cell has rearranged, moving an atom of O in LaInO₃ by 1.3 Å, and another search could end elsewhere."]}, "run_times": ["structure search with the learned potential PET-MAD and D3 (221 atoms): 624 s on 16 vCPUs (AMD EPYC).", "r²SCAN+rVV10 potentials and edges of a bulk crystal in our DFT code (20 atoms): 13 s on 16 vCPUs (AMD EPYC).", "HSE06 band edges of a bulk crystal in our DFT code (20 atoms): 16 s on 60 vCPUs (AMD EPYC).", "r²SCAN+rVV10 relaxation of a slab in our DFT code, 5 runs (81 to 221 atoms): 49 to 709 s each on 16 vCPUs (AMD EPYC, Intel Xeon).", "r²SCAN+rVV10 single point of a slab in our DFT code, 2 runs (221 atoms): 426 to 630 s each on 60 vCPUs (Intel Xeon).", "r²SCAN+rVV10 single point of a slab in our DFT code, 3 runs (81 to 140 atoms): 51 to 272 s each on 16 vCPUs (AMD EPYC)."]}